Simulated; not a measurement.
{"material": "Cm AlGa₃N₄(010) [wurtzite (11-20)] on Pnna BiTaO₄(010)", "family": "junctions of semiconductors and insulators", "design": {"substrate": "BiTaO4", "film": "AlGa3N4", "fit": 1}, "method": "One abrupt interface between two stoichiometric slabs in vacuum, at 0 K, with the film strained to the substrate. Indices are on the axes of each space group's standard setting. Each crystal was relaxed beforehand in r²SCAN+rVV10 in VASP. The learned potential PET-MAD ranked its faces and endings, and with D3 chose the arrangement, and but for magnetic metals and some other magnets set the film's thinning and inner displacements and each slab's far face, which DFT holds as they are. r²SCAN+rVV10 in our DFT code (PAW, 480 eV, dipole correction) relaxed up to 6 Å on each side of the interface, and the same atoms of each slab alone, for up to three pairs of endings. The values are those of the pair with the highest work of separation less the cost of its two cuts, which is the potential's less what the bare slabs gain in DFT. Band edges are those of the unstrained bulk crystals in HSE06, plus any spin–orbit shift from r²SCAN in VASP, lined up by the atoms' potentials in each slab's middle, and followed to the interface along any field there.", "check_against_measurements": {"summary": "The valence offsets were compared with published measurements on 103 pairs, whatever face was measured, and the conduction offsets on 40, many of them derived from measured gaps. They were 0.91 and 0.93 eV off (root mean square). Half of the valence offsets were within 0.38 eV, but 19 missed by over 1 eV, and the worst by 3.9 eV. Sorted afterwards, those with a face that is said to be made neutral by a partly filled plane, or with a warning of a field, did no better than predicting no change, and those with a gap of over 6 eV were about 1.2 eV off. The work and the dipole are unchecked. About a fifth of the library was added after this comparison: most of its magnets, ordered alloys and semimetals, every crystal of over 24 atoms, and those with Pr, Nd or a noble gas.", "properties": {"valence offset": {"bar": "missed, with a mean error in a change of 0.92 eV, against a bar of 0.35 and 1.76 for predicting no change", "least_change_taken_as_resolved": "0.95 eV"}, "conduction offset": {"bar": "missed, with a mean error in a change of 0.70 eV, against a bar of 0.35 and 1.42 for predicting no change", "least_change_taken_as_resolved": "0.95 eV"}}}, "known_limit": "Our DFT code often warns that a k-mesh, which is shifted off Γ, lacks the crystal's symmetry. For 107 bulk crystals with that warning, the HSE06 gaps were within 0.1 eV of VASP's. Its effect on the slabs is untested.", "warnings": ["AlGa₃N₄ is a small ordered cell, which stands for a crystal whose mixed atoms are usually disordered. Its gap and band edges may differ from a random one's by a few tenths of an eV.", "Nothing tests how far the two crystals would react in time, or whether this interface could be grown. Other faces, endings or oxygen contents can give very different values."], "caution": "Some of these results are doubtful; see the notes after them.", "substrate": {"formula": "BiTaO4", "space_group": "Pnna", "lattice_lengths_A": [5.634, 11.756, 4.963], "face": "(010)", "cells_in_the_ending": 1, "outer_planes_before_relaxing": "Bi, O₂ at 1.1 Å, O₂ at 2.3 Å, Ta₂ at 2.9 Å (the cut goes through a plane of Bi₂, and leaves it partly filled, with Bi)", "on_the_relaxed_bare_face": "each element's outermost atom lies at a depth of 0.0 Å for Bi, 0.4 Å for O and 2.2 Å for Ta", "hse06_gap_eV": 4.21, "r2scan_rvv10_gap_without_spin_orbit_coupling_eV": 3.47, "spin_orbit_coupling_included": true, "bare_ionisation_energy_eV": 5.96, "bare_electron_affinity_eV": 1.75}, "film": {"formula": "AlGa3N4", "space_group": "Cm", "lattice_lengths_A": [11.642, 3.161, 5.475], "face": "(010)", "cells_in_the_ending": 1, "outer_planes_before_relaxing": "AlGa₃N₄, AlGa₃N₄ at 1.6 Å", "on_the_relaxed_bare_face": "each element's outermost atom lies at a depth of 0.0 Å for N, 0.2 Å for Ga and 0.3 Å for Al", "note": "The lattice lengths are the unstrained crystal's, and the bare levels the strained film's.", "hse06_gap_eV": 3.73, "r2scan_rvv10_gap_without_spin_orbit_coupling_eV": 2.87, "spin_orbit_coupling_included": true, "bare_ionisation_energy_eV": 6.67, "bare_electron_affinity_eV": 2.94}, "fit": "1 cell of AlGa₃N₄(010) on 2 of BiTaO₄(010), with [001] along [100], in 55.9 Å² and 192 atoms; the film is strained by +2.9% and −3.4% in the plane and +0.0% along its normal", "values": {"valence_offset_eV": 1.48, "conduction_offset_eV": 1.0, "work_of_separation_J_per_m2": 1.32, "shortest_distance_across_A": 1.86, "interface_dipole_eV": 2.19, "alignment": "staggered (type II), with the lower conduction edge in BiTaO₄ and the higher valence edge in AlGa₃N₄"}, "standard_errors": {}, "definitions": {"valence_offset_eV": "The film's valence edge less the substrate's.", "conduction_offset_eV": "The film's conduction edge less the substrate's.", "work_of_separation_J_per_m2": "The energy to part the interface into two relaxed slabs, with the film still strained.", "shortest_distance_across_A": "The shortest distance between an atom of the substrate and one of the film.", "interface_dipole_eV": "How far joining raises the film's levels against the substrate's, from where a common vacuum level puts them."}, "search": ["the learned potential PET-MAD, with D3's dispersion, relaxed 32 placings, and has a work of separation of 1.36 J/m² for this one", "BiTaO₄ ends, before relaxing and in one cell of its face, in Bi, O₂ at 1.1 Å, O₂ at 2.3 Å, Ta₂ at 2.9 Å (the cut goes through a plane of Bi₂, and leaves it partly filled, with Bi)", "AlGa₃N₄ ends, before relaxing and in one cell of its face, in AlGa₃N₄, AlGa₃N₄ at 1.6 Å", "AlGa₃N₄'s indices are on its ordered cell's axes, and its (010) is the (11-20) face of its parent wurtzite"], "other_endings": [], "bonding": "shortest distance across 1.86 Å (Al–O, the film's atom first); contacts within 1.17 times their covalent radii and 0.7 Å of both atoms' shortest: Al–O 1.8 per nm² at 1.86 Å, Ga–O 5.4 per nm² at 1.98–2.11 Å, N–Bi 3.6 per nm² at 2.19–2.20 Å", "structure": {"cell_A": [[0.0, 5.634, 0.0], [-9.926, 0.0, 0.0], [0.0, 0.0, 56.0]], "symbols": "Bi O O O O Ta Ta O O O O Bi Bi O O O O Ta Ta O O O O Bi Bi O O O O Ta Ta O O O O Bi Bi O O O O Ta Ta O O O O Bi Bi O O O O Ta Ta O O O O Bi Bi O O O O Ta Ta O O O O Bi Bi O O O O Ta Ta O O O O Bi Bi O O O O Ta Ta O O O O Bi Ga Ga Ga Al N N N N Ga Ga Ga Al N N N N Ga Ga Ga Al N N N N Ga Ga Ga Al N N N N Ga Ga Ga Al N N N N Ga Ga Ga Al N N N N Ga Ga Ga Al N N N N Ga Ga Ga Al N N N N Ga Ga Ga Al N N N N Ga Ga Ga Al N N N N Ga Ga Ga Al N N N N Ga Ga Ga Al N N N N", "substrate_atoms": 96, "positions_from_the_learned_potential_A": [[-1.39, 4.12, 7.42], [-4.66, 5.0, 8.15], [-0.61, 2.3, 8.0], [-2.52, 0.7, 9.25], [-2.39, 3.68, 9.23], [-1.25, 1.94, 9.8], [-3.83, 4.87, 9.89], [-4.99, 0.69, 10.57], [-9.87, 3.45, 10.52], [-2.94, 5.13, 11.67], [-2.09, 2.34, 11.57], [-1.36, 4.23, 12.77], [-3.6, 1.41, 12.77], [-2.04, 0.49, 13.91], [-2.92, 3.31, 13.91], [-0.04, 4.84, 15.06], [-4.93, 2.02, 15.06], [-3.72, 3.58, 15.71], [-1.24, 0.76, 15.71], [-2.45, 4.84, 16.35], [-2.52, 2.02, 16.35], [-0.44, 0.49, 17.5], [-4.52, 3.31, 17.5], [-1.12, 4.23, 18.65], [-3.84, 1.41, 18.65], [-4.52, 5.14, 19.79], [-0.44, 2.33, 19.79], [-2.52, 0.79, 20.94], [-2.45, 3.61, 20.94], [-1.24, 2.05, 21.59], [-3.72, 4.87, 21.59], [-4.93, 0.79, 22.23], [-0.04, 3.61, 22.23], [-2.92, 5.14, 23.38], [-2.04, 2.33, 23.38], [-1.36, 4.23, 24.52], [-3.6, 1.41, 24.52], [-1.91, 0.6, 25.57], [-2.99, 3.36, 25.63], [-9.6, 5.31, 26.99], [-5.19, 2.48, 26.88], [-3.62, 3.64, 27.54], [-1.14, 0.87, 27.35], [-2.15, 4.79, 27.79], [-2.79, 1.87, 27.95], [-0.72, 0.99, 29.34], [-4.04, 3.77, 29.45], [-3.57, 0.52, 29.6], [-6.35, 4.12, 7.42], [-9.62, 5.0, 8.15], [-5.57, 2.3, 8.0], [-7.48, 0.7, 9.25], [-7.35, 3.68, 9.23], [-6.22, 1.94, 9.8], [-8.79, 4.87, 9.89], [-0.02, 0.69, 10.57], [-4.91, 3.45, 10.52], [-7.91, 5.13, 11.67], [-7.05, 2.34, 11.57], [-6.32, 4.23, 12.77], [-8.57, 1.41, 12.77], [-7.01, 0.49, 13.91], [-7.88, 3.31, 13.91], [-5.0, 4.84, 15.06], [-9.89, 2.02, 15.06], [-8.69, 3.58, 15.71], [-6.2, 0.76, 15.71], [-7.41, 4.84, 16.35], [-7.48, 2.02, 16.35], [-5.4, 0.49, 17.5], [-9.49, 3.31, 17.5], [-6.08, 4.23, 18.65], [-8.8, 1.41, 18.65], [-9.49, 5.14, 19.79], [-5.4, 2.33, 19.79], [-7.48, 0.79, 20.94], [-7.41, 3.61, 20.94], [-6.2, 2.05, 21.59], [-8.69, 4.87, 21.59], [-9.89, 0.79, 22.23], [-5.0, 3.61, 22.23], [-7.88, 5.14, 23.38], [-7.01, 2.33, 23.38], [-6.32, 4.23, 24.52], [-8.57, 1.41, 24.52], [-6.86, 0.6, 25.57], [-7.95, 3.35, 25.61], [-4.64, 5.3, 27.05], [-0.23, 2.48, 26.84], [-8.6, 3.64, 27.52], [-6.11, 0.88, 27.36], [-7.13, 4.79, 27.78], [-7.76, 1.87, 27.95], [-5.7, 0.98, 29.36], [-9.07, 3.78, 29.39], [-8.52, 0.5, 29.6], [-5.82, 4.73, 48.32], [-3.33, 0.59, 48.31], [-0.86, 4.71, 48.32], [-8.31, 0.58, 48.29], [-4.01, 4.51, 48.47], [-1.52, 0.79, 48.58], [-8.98, 4.56, 48.51], [-6.56, 0.77, 48.54], [-0.95, 1.73, 47.01], [-8.41, 3.56, 46.99], [-5.93, 1.72, 47.01], [-3.45, 3.57, 46.98], [-8.95, 1.68, 46.94], [-6.49, 3.57, 46.96], [-4.0, 1.76, 46.96], [-1.57, 3.57, 46.96], [-5.91, 4.53, 45.35], [-3.44, 0.75, 45.35], [-0.96, 4.52, 45.35], [-8.4, 0.76, 45.35], [-3.97, 4.49, 45.37], [-1.51, 0.76, 45.39], [-8.95, 4.56, 45.37], [-6.52, 0.75, 45.38], [-0.95, 1.7, 43.79], [-8.4, 3.58, 43.79], [-5.92, 1.69, 43.79], [-3.44, 3.58, 43.79], [-8.94, 1.68, 43.79], [-6.48, 3.56, 43.79], [-3.99, 1.75, 43.79], [-1.56, 3.55, 43.79], [-5.91, 4.52, 42.21], [-3.44, 0.76, 42.21], [-0.96, 4.51, 42.21], [-8.41, 0.76, 42.21], [-3.97, 4.5, 42.21], [-1.52, 0.74, 42.21], [-8.96, 4.57, 42.21], [-6.53, 0.74, 42.21], [-0.95, 1.7, 40.63], [-8.4, 3.58, 40.63], [-5.92, 1.69, 40.63], [-3.44, 3.58, 40.63], [-8.94, 1.68, 40.63], [-6.48, 3.56, 40.63], [-3.99, 1.75, 40.63], [-1.56, 3.55, 40.63], [-5.91, 4.52, 39.05], [-3.44, 0.76, 39.05], [-0.96, 4.51, 39.05], [-8.41, 0.76, 39.05], [-3.97, 4.5, 39.05], [-1.52, 0.74, 39.05], [-8.96, 4.57, 39.05], [-6.53, 0.74, 39.05], [-0.95, 1.7, 37.47], [-8.4, 3.58, 37.47], [-5.92, 1.69, 37.47], [-3.44, 3.58, 37.47], [-8.94, 1.68, 37.47], [-6.48, 3.56, 37.47], [-3.99, 1.75, 37.47], [-1.56, 3.55, 37.47], [-5.91, 4.52, 35.88], [-3.44, 0.74, 35.91], [-0.97, 4.51, 35.88], [-8.4, 0.75, 35.92], [-3.97, 4.49, 35.89], [-1.52, 0.74, 35.89], [-8.96, 4.57, 35.89], [-6.53, 0.74, 35.89], [-0.95, 1.71, 34.3], [-8.41, 3.57, 34.31], [-5.93, 1.7, 34.31], [-3.44, 3.57, 34.3], [-8.94, 1.68, 34.38], [-6.48, 3.57, 34.3], [-4.0, 1.75, 34.37], [-1.56, 3.56, 34.31], [-5.93, 4.52, 32.66], [-3.43, 0.71, 32.85], [-0.99, 4.5, 32.66], [-8.4, 0.73, 32.85], [-3.99, 4.49, 32.7], [-1.52, 0.74, 32.7], [-8.97, 4.57, 32.71], [-6.53, 0.74, 32.7], [-0.93, 1.86, 31.2], [-8.36, 3.48, 31.2], [-5.89, 1.84, 31.21], [-3.43, 3.47, 31.17], [-8.97, 1.71, 31.4], [-6.52, 3.59, 31.14], [-4.01, 1.74, 31.37], [-1.63, 3.56, 31.17]], "relaxed_positions_A": [[-1.39, 4.12, 7.42], [-4.66, 5.0, 8.15], [-0.61, 2.3, 8.0], [-2.52, 0.7, 9.25], [-2.39, 3.68, 9.23], [-1.25, 1.94, 9.8], [-3.83, 4.87, 9.89], [-4.99, 0.69, 10.57], [-9.87, 3.45, 10.52], [-2.94, 5.13, 11.67], [-2.09, 2.34, 11.57], [-1.36, 4.23, 12.77], [-3.6, 1.41, 12.77], [-2.04, 0.49, 13.91], [-2.92, 3.31, 13.91], [-0.04, 4.84, 15.06], [-4.93, 2.02, 15.06], [-3.72, 3.58, 15.71], [-1.24, 0.76, 15.71], [-2.45, 4.84, 16.35], [-2.52, 2.02, 16.35], [-0.44, 0.49, 17.5], [-4.52, 3.31, 17.5], [-1.12, 4.23, 18.65], [-3.84, 1.41, 18.65], [-4.52, 5.14, 19.79], [-0.44, 2.33, 19.79], [-2.52, 0.79, 20.94], [-2.45, 3.61, 20.94], [-1.24, 2.05, 21.59], [-3.72, 4.87, 21.59], [-4.93, 0.79, 22.23], [-0.04, 3.61, 22.23], [-2.92, 5.14, 23.38], [-2.04, 2.33, 23.38], [-1.36, 4.23, 24.52], [-3.6, 1.41, 24.52], [-1.9, 0.6, 25.55], [-2.99, 3.34, 25.62], [-9.63, 5.28, 26.95], [-5.2, 2.48, 26.86], [-3.63, 3.62, 27.54], [-1.13, 0.86, 27.34], [-2.18, 4.8, 27.77], [-2.79, 1.86, 27.95], [-0.68, 0.98, 29.31], [-4.05, 3.77, 29.44], [-3.54, 0.52, 29.61], [-6.35, 4.12, 7.42], [-9.62, 5.0, 8.15], [-5.57, 2.3, 8.0], [-7.48, 0.7, 9.25], [-7.35, 3.68, 9.23], [-6.22, 1.94, 9.8], [-8.79, 4.87, 9.89], [-0.02, 0.69, 10.57], [-4.91, 3.45, 10.52], [-7.91, 5.13, 11.67], [-7.05, 2.34, 11.57], [-6.32, 4.23, 12.77], [-8.57, 1.41, 12.77], [-7.01, 0.49, 13.91], [-7.88, 3.31, 13.91], [-5.0, 4.84, 15.06], [-9.89, 2.02, 15.06], [-8.69, 3.58, 15.71], [-6.2, 0.76, 15.71], [-7.41, 4.84, 16.35], [-7.48, 2.02, 16.35], [-5.4, 0.49, 17.5], [-9.49, 3.31, 17.5], [-6.08, 4.23, 18.65], [-8.8, 1.41, 18.65], [-9.49, 5.14, 19.79], [-5.4, 2.33, 19.79], [-7.48, 0.79, 20.94], [-7.41, 3.61, 20.94], [-6.2, 2.05, 21.59], [-8.69, 4.87, 21.59], [-9.89, 0.79, 22.23], [-5.0, 3.61, 22.23], [-7.88, 5.14, 23.38], [-7.01, 2.33, 23.38], [-6.32, 4.23, 24.52], [-8.57, 1.41, 24.52], [-6.85, 0.6, 25.55], [-7.94, 3.33, 25.61], [-4.67, 5.28, 27.02], [-0.24, 2.48, 26.81], [-8.61, 3.62, 27.53], [-6.11, 0.87, 27.36], [-7.16, 4.8, 27.77], [-7.77, 1.86, 27.96], [-5.67, 0.97, 29.33], [-9.09, 3.79, 29.38], [-8.5, 0.49, 29.63], [-5.83, 4.73, 48.33], [-3.34, 0.59, 48.31], [-0.87, 4.71, 48.32], [-8.32, 0.58, 48.3], [-4.02, 4.51, 48.48], [-1.54, 0.79, 48.58], [-8.99, 4.56, 48.52], [-6.57, 0.77, 48.55], [-0.96, 1.73, 47.01], [-8.42, 3.56, 47.0], [-5.94, 1.72, 47.01], [-3.46, 3.57, 46.98], [-8.96, 1.68, 46.94], [-6.5, 3.57, 46.96], [-4.01, 1.76, 46.96], [-1.58, 3.57, 46.97], [-5.92, 4.53, 45.36], [-3.45, 0.75, 45.35], [-0.97, 4.52, 45.35], [-8.41, 0.75, 45.35], [-3.98, 4.49, 45.37], [-1.52, 0.76, 45.39], [-8.96, 4.56, 45.38], [-6.53, 0.75, 45.39], [-0.96, 1.7, 43.8], [-8.42, 3.57, 43.8], [-5.94, 1.69, 43.8], [-3.46, 3.58, 43.8], [-8.95, 1.68, 43.8], [-6.49, 3.56, 43.8], [-4.0, 1.75, 43.8], [-1.58, 3.55, 43.8], [-5.92, 4.52, 42.22], [-3.45, 0.76, 42.22], [-0.97, 4.51, 42.22], [-8.42, 0.76, 42.22], [-3.99, 4.5, 42.22], [-1.53, 0.74, 42.22], [-8.97, 4.57, 42.22], [-6.54, 0.73, 42.22], [-0.96, 1.7, 40.63], [-8.42, 3.57, 40.64], [-5.94, 1.69, 40.63], [-3.46, 3.58, 40.64], [-8.95, 1.68, 40.64], [-6.49, 3.56, 40.63], [-4.0, 1.75, 40.64], [-1.58, 3.55, 40.63], [-5.92, 4.52, 39.05], [-3.45, 0.76, 39.05], [-0.97, 4.51, 39.05], [-8.42, 0.76, 39.05], [-3.99, 4.5, 39.05], [-1.53, 0.74, 39.05], [-8.97, 4.57, 39.05], [-6.54, 0.73, 39.05], [-0.96, 1.7, 37.47], [-8.42, 3.57, 37.47], [-5.94, 1.69, 37.47], [-3.46, 3.58, 37.47], [-8.95, 1.68, 37.47], [-6.49, 3.56, 37.47], [-4.0, 1.75, 37.47], [-1.58, 3.55, 37.47], [-5.92, 4.52, 35.88], [-3.45, 0.75, 35.92], [-0.98, 4.51, 35.88], [-8.42, 0.75, 35.92], [-3.98, 4.49, 35.88], [-1.53, 0.74, 35.88], [-8.97, 4.56, 35.89], [-6.54, 0.73, 35.89], [-0.96, 1.71, 34.3], [-8.42, 3.56, 34.31], [-5.94, 1.7, 34.31], [-3.45, 3.56, 34.3], [-8.95, 1.68, 34.37], [-6.49, 3.57, 34.3], [-4.02, 1.74, 34.37], [-1.57, 3.56, 34.31], [-5.94, 4.51, 32.66], [-3.44, 0.71, 32.85], [-1.0, 4.5, 32.66], [-8.41, 0.73, 32.85], [-4.0, 4.48, 32.7], [-1.53, 0.74, 32.69], [-8.99, 4.57, 32.7], [-6.54, 0.73, 32.69], [-0.93, 1.86, 31.2], [-8.37, 3.48, 31.2], [-5.9, 1.84, 31.21], [-3.44, 3.47, 31.17], [-8.98, 1.71, 31.4], [-6.53, 3.58, 31.13], [-4.02, 1.74, 31.37], [-1.64, 3.57, 31.16]], "largest_force_eV_per_A": 0.01}, "notes_on_the_results": {"warnings": ["BiTaO₄'s bare levels, and so the dipole, are those of its partly filled plane, and may be far from a real surface's. So may the line-up, where the crystals hardly bond.", "The joined cell has rearranged, moving an atom of Bi in BiTaO₄ by 1.2 Å, and another search could end elsewhere."]}, "run_times": ["structure search with the learned potential PET-MAD and D3 (192 atoms): 704 s on 16 vCPUs (AMD EPYC).", "r²SCAN+rVV10 potentials and edges of a bulk crystal in our DFT code, 2 runs (8 to 24 atoms): 6 to 8 s each on 16 vCPUs (AMD EPYC, Intel Xeon).", "HSE06 band edges of a bulk crystal in our DFT code (24 atoms): 16 s on 60 vCPUs (AMD EPYC).", "HSE06 band edges of a bulk crystal in our DFT code (8 atoms): 14 s on 16 vCPUs (Intel Xeon).", "r²SCAN+rVV10 relaxation of a slab in our DFT code, 3 runs (96 to 192 atoms): 83 to 637 s each on 16 vCPUs (AMD EPYC).", "r²SCAN+rVV10 single point of a slab in our DFT code, 3 runs (96 to 192 atoms): 29 to 137 s each on 16 vCPUs (AMD EPYC)."]}